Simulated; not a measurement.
{"series": "Selective deposition: each precursor on a layer of SiH₃(nBu) [butylsilane] on bare W(110)", "what_changes": "the precursor", "about": "These values are gathered from the members' own records, and the series may have further members that aren't given here. A pair of members is compared in the methods that have both. The methods disagree on it if two put it in opposite orders, each by more than any stated margin, and it's otherwise too close to tell if one is within that margin. Signs are counted likewise. A percentage is null where the mean size is within the margin. Agreement between methods doesn't show that they're right.", "quantities": [{"quantity": "the whole precursor's adsorption energy on the full layer, in eV", "methods_and_checks": ["Plane-wave PAW DFT on slabs in the DFT code. Learned potentials proposed the structures, r²SCAN+rVV10 converged them, and any other method is a single point on those. Energies have no zero-point terms. Each member has the fastest of its searched reactions, by transition-state theory at 250 °C and 10 Pa, so the sort can change along the series. A product can fall back until its by-product leaves, or until a further step uses it up, which is assumed to take a second. An H atom that splits off an arriving molecule on a metal is assumed not to return. The layer is one packing in a small periodic cell, on an ideal slab, and a missing molecule repeats in every cell. A real layer has a range of gaps, and boundaries and dirt, and can spread aside to make room. A co-reactant can also change it, as by hydrolysing a silane's remaining ligands. So these numbers don't say whether a real film grows. No barrier in a layer has been checked against a measurement. Forty cases on layers were searched again, from another seed and with twice the effort. In r²SCAN+rVV10, 76 bound states moved by 0.06 eV on average (5% of the binding), and three were lower by 0.2 to 0.9 eV. 126 reactions' tops moved by 0.15 eV (13% of their mean distance from the gas's level): 12 were lower by 0.2 to 1.3 eV, and 14 higher by 0.2 to 1.0. So the fastest rate at 250 °C moved over a hundredfold on 17 of 75 faces. Both searches share their potentials and their rules for sites, and can miss the same path. These are calculated steps on ideal slabs, and no forecast of whether or where a film grows, even where the methods agree. A rule that we built on such steps called 22 of 50 published cases of selective deposition rightly (44%), where always saying “no selectivity” gets 25."], "members": [{"member": "Hf(NMe₂)₄ [tetrakis(dimethylamido)hafnium]", "r²SCAN+rVV10": -0.62, "rev-vdW-DF2": -0.54, "optB88-vdW": -0.85}, {"member": "HfCl₄ [hafnium tetrachloride]", "r²SCAN+rVV10": -0.36, "rev-vdW-DF2": -0.31, "optB88-vdW": -0.49}, {"member": "MoCl₅ [molybdenum pentachloride]", "note": "It's held by a transfer of charge, with no bond, and so this depends on its coverage.", "r²SCAN+rVV10": -1.29, "rev-vdW-DF2": -1.1, "optB88-vdW": -1.36}], "agreement": {"margin": 0.1, "all methods": {"on_each_member's_sign": {"agree": 3, "disagree": 0}, "on_each_pair's_order": {"agree": 3, "disagree": 0}}, "rev-vdW-DF2 against r²SCAN+rVV10": {"on_each_member's_sign": {"agree": 3, "disagree": 0}, "on_each_pair's_order": {"agree": 3, "disagree": 0}, "mean_difference": 0.107, "mean_absolute_difference_as_percent_of_the_mean_size": 14.1, "mean_absolute_difference_in_changes_between_members_as_percent_of_their_mean_size": 15.1}, "optB88-vdW against r²SCAN+rVV10": {"on_each_member's_sign": {"agree": 3, "disagree": 0}, "on_each_pair's_order": {"agree": 3, "disagree": 0}, "mean_difference": -0.143, "mean_absolute_difference_as_percent_of_the_mean_size": 18.9, "mean_absolute_difference_in_changes_between_members_as_percent_of_their_mean_size": 17.2}}}, {"quantity": "the energy of the fastest reaction's top on the full layer, from the reactants, in eV", "methods_and_checks": ["Plane-wave PAW DFT on slabs in the DFT code. Learned potentials proposed the structures, r²SCAN+rVV10 converged them, and any other method is a single point on those. Energies have no zero-point terms. Each member has the fastest of its searched reactions, by transition-state theory at 250 °C and 10 Pa, so the sort can change along the series. A product can fall back until its by-product leaves, or until a further step uses it up, which is assumed to take a second. An H atom that splits off an arriving molecule on a metal is assumed not to return. The layer is one packing in a small periodic cell, on an ideal slab, and a missing molecule repeats in every cell. A real layer has a range of gaps, and boundaries and dirt, and can spread aside to make room. A co-reactant can also change it, as by hydrolysing a silane's remaining ligands. So these numbers don't say whether a real film grows. No barrier in a layer has been checked against a measurement. Forty cases on layers were searched again, from another seed and with twice the effort. In r²SCAN+rVV10, 76 bound states moved by 0.06 eV on average (5% of the binding), and three were lower by 0.2 to 0.9 eV. 126 reactions' tops moved by 0.15 eV (13% of their mean distance from the gas's level): 12 were lower by 0.2 to 1.3 eV, and 14 higher by 0.2 to 1.0. So the fastest rate at 250 °C moved over a hundredfold on 17 of 75 faces. Both searches share their potentials and their rules for sites, and can miss the same path. These are calculated steps on ideal slabs, and no forecast of whether or where a film grows, even where the methods agree. A rule that we built on such steps called 22 of 50 published cases of selective deposition rightly (44%), where always saying “no selectivity” gets 25."], "members": [{"member": "Hf(NMe₂)₄ [tetrakis(dimethylamido)hafnium]", "note": "Hf(NMe₂)₄ → C₈H₂₃HfN₄* + H*, by C–H scission. Its product has a HfC₈H₂₃N₄ with no bond to the face or the layer. Whether that would stay wasn't calculated.", "r²SCAN+rVV10": 2.03, "rev-vdW-DF2": 2.33, "optB88-vdW": 1.89}, {"member": "HfCl₄ [hafnium tetrachloride]", "note": "HfCl₄ → HfCl₃* + Cl*. Its top is a constrained structure, and no saddle. Somewhere on its path other bonds changed too, or an inhibitor was pushed up.", "r²SCAN+rVV10": 1.02, "rev-vdW-DF2": 1.25, "optB88-vdW": 1.04}, {"member": "MoCl₅ [molybdenum pentachloride]", "note": "W–[C₄H₁₁Si]* + MoCl₅ → W–MoCl₄* + [C₄H₁₁Si]Cl, where the inhibitor's group is in square brackets, and the product has changes beyond this equation (1 more Cl parted from the Mo). Its top is a constrained structure, and no saddle. Somewhere on its path other bonds changed too, or an inhibitor was pushed up.", "r²SCAN+rVV10": -0.67, "rev-vdW-DF2": 0.03, "optB88-vdW": -0.13}], "agreement": {"margin": 0.1, "all methods": {"on_each_member's_sign": {"agree": 2, "disagree": 0, "too_close_to_tell": 1}, "on_each_pair's_order": {"agree": 3, "disagree": 0}}, "rev-vdW-DF2 against r²SCAN+rVV10": {"on_each_member's_sign": {"agree": 2, "disagree": 0, "too_close_to_tell": 1}, "on_each_pair's_order": {"agree": 3, "disagree": 0}, "mean_difference": 0.41, "mean_absolute_difference_as_percent_of_the_mean_size": 33.1, "mean_absolute_difference_in_changes_between_members_as_percent_of_their_mean_size": 17.4}, "optB88-vdW against r²SCAN+rVV10": {"on_each_member's_sign": {"agree": 3, "disagree": 0}, "on_each_pair's_order": {"agree": 3, "disagree": 0}, "mean_difference": 0.14, "mean_absolute_difference_as_percent_of_the_mean_size": 18.8, "mean_absolute_difference_in_changes_between_members_as_percent_of_their_mean_size": 25.2}}}, {"quantity": "the whole precursor's adsorption energy on the layer with one molecule missing, in eV", "methods_and_checks": ["Plane-wave PAW DFT on slabs in the DFT code. Learned potentials proposed the structures, r²SCAN+rVV10 converged them, and any other method is a single point on those. Energies have no zero-point terms. Each member has the fastest of its searched reactions, by transition-state theory at 250 °C and 10 Pa, so the sort can change along the series. A product can fall back until its by-product leaves, or until a further step uses it up, which is assumed to take a second. An H atom that splits off an arriving molecule on a metal is assumed not to return. The layer is one packing in a small periodic cell, on an ideal slab, and a missing molecule repeats in every cell. A real layer has a range of gaps, and boundaries and dirt, and can spread aside to make room. A co-reactant can also change it, as by hydrolysing a silane's remaining ligands. So these numbers don't say whether a real film grows. No barrier in a layer has been checked against a measurement. Forty cases on layers were searched again, from another seed and with twice the effort. In r²SCAN+rVV10, 76 bound states moved by 0.06 eV on average (5% of the binding), and three were lower by 0.2 to 0.9 eV. 126 reactions' tops moved by 0.15 eV (13% of their mean distance from the gas's level): 12 were lower by 0.2 to 1.3 eV, and 14 higher by 0.2 to 1.0. So the fastest rate at 250 °C moved over a hundredfold on 17 of 75 faces. Both searches share their potentials and their rules for sites, and can miss the same path. These are calculated steps on ideal slabs, and no forecast of whether or where a film grows, even where the methods agree. A rule that we built on such steps called 22 of 50 published cases of selective deposition rightly (44%), where always saying “no selectivity” gets 25."], "members": [{"member": "Hf(NMe₂)₄ [tetrakis(dimethylamido)hafnium]", "r²SCAN+rVV10": -0.84, "rev-vdW-DF2": -0.73, "optB88-vdW": -1.13}, {"member": "HfCl₄ [hafnium tetrachloride]", "r²SCAN+rVV10": -0.65, "rev-vdW-DF2": -0.57, "optB88-vdW": -0.85}, {"member": "MoCl₅ [molybdenum pentachloride]", "note": "It's held by a transfer of charge, with no bond, and so this depends on its coverage.", "r²SCAN+rVV10": -1.99, "rev-vdW-DF2": -1.65, "optB88-vdW": -2.02}], "agreement": {"margin": 0.1, "all methods": {"on_each_member's_sign": {"agree": 3, "disagree": 0}, "on_each_pair's_order": {"agree": 3, "disagree": 0}}, "rev-vdW-DF2 against r²SCAN+rVV10": {"on_each_member's_sign": {"agree": 3, "disagree": 0}, "on_each_pair's_order": {"agree": 3, "disagree": 0}, "mean_difference": 0.177, "mean_absolute_difference_as_percent_of_the_mean_size": 15.2, "mean_absolute_difference_in_changes_between_members_as_percent_of_their_mean_size": 19.4}, "optB88-vdW against r²SCAN+rVV10": {"on_each_member's_sign": {"agree": 3, "disagree": 0}, "on_each_pair's_order": {"agree": 3, "disagree": 0}, "mean_difference": -0.173, "mean_absolute_difference_as_percent_of_the_mean_size": 14.9, "mean_absolute_difference_in_changes_between_members_as_percent_of_their_mean_size": 19.4}}}, {"quantity": "the energy of the fastest reaction's top on the layer with one molecule missing, from the reactants, in eV", "methods_and_checks": ["Plane-wave PAW DFT on slabs in the DFT code. Learned potentials proposed the structures, r²SCAN+rVV10 converged them, and any other method is a single point on those. Energies have no zero-point terms. Each member has the fastest of its searched reactions, by transition-state theory at 250 °C and 10 Pa, so the sort can change along the series. A product can fall back until its by-product leaves, or until a further step uses it up, which is assumed to take a second. An H atom that splits off an arriving molecule on a metal is assumed not to return. The layer is one packing in a small periodic cell, on an ideal slab, and a missing molecule repeats in every cell. A real layer has a range of gaps, and boundaries and dirt, and can spread aside to make room. A co-reactant can also change it, as by hydrolysing a silane's remaining ligands. So these numbers don't say whether a real film grows. No barrier in a layer has been checked against a measurement. Forty cases on layers were searched again, from another seed and with twice the effort. In r²SCAN+rVV10, 76 bound states moved by 0.06 eV on average (5% of the binding), and three were lower by 0.2 to 0.9 eV. 126 reactions' tops moved by 0.15 eV (13% of their mean distance from the gas's level): 12 were lower by 0.2 to 1.3 eV, and 14 higher by 0.2 to 1.0. So the fastest rate at 250 °C moved over a hundredfold on 17 of 75 faces. Both searches share their potentials and their rules for sites, and can miss the same path. These are calculated steps on ideal slabs, and no forecast of whether or where a film grows, even where the methods agree. A rule that we built on such steps called 22 of 50 published cases of selective deposition rightly (44%), where always saying “no selectivity” gets 25."], "members": [{"member": "Hf(NMe₂)₄ [tetrakis(dimethylamido)hafnium]", "note": "Hf(NMe₂)₄ → C₈H₂₃HfN₄* + H*, by C–H scission.", "r²SCAN+rVV10": 0.71, "rev-vdW-DF2": 1.0, "optB88-vdW": 0.7}, {"member": "HfCl₄ [hafnium tetrachloride]", "note": "[C₄H₁₀Si]H* + HfCl₄ → [C₄H₁₀Si]HfCl₃* + HCl, where the inhibitor's group is in square brackets. Its top is a constrained structure, and no saddle.", "r²SCAN+rVV10": -0.09, "rev-vdW-DF2": -0.03, "optB88-vdW": -0.28}, {"member": "MoCl₅ [molybdenum pentachloride]", "note": "No further reaction was searched, since in the learned potential the precursor reacts freely with the face itself. The products of scission of its Mo–Cl bond didn't keep their bonds as DFT relaxed them."}], "agreement": {"margin": 0.1, "all methods": {"on_each_member's_sign": {"agree": 1, "disagree": 0, "too_close_to_tell": 1}, "on_each_pair's_order": {"agree": 1, "disagree": 0}}, "rev-vdW-DF2 against r²SCAN+rVV10": {"on_each_member's_sign": {"agree": 1, "disagree": 0, "too_close_to_tell": 1}, "on_each_pair's_order": {"agree": 1, "disagree": 0}, "mean_difference": 0.175, "mean_absolute_difference_as_percent_of_the_mean_size": 43.8, "mean_absolute_difference_in_changes_between_members_as_percent_of_their_mean_size": 28.8}, "optB88-vdW against r²SCAN+rVV10": {"on_each_member's_sign": {"agree": 1, "disagree": 0, "too_close_to_tell": 1}, "on_each_pair's_order": {"agree": 1, "disagree": 0}, "mean_difference": -0.1, "mean_absolute_difference_as_percent_of_the_mean_size": 25.0, "mean_absolute_difference_in_changes_between_members_as_percent_of_their_mean_size": 22.5}}}]}